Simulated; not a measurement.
{"series": "Selective deposition: each precursor on a layer of phenol on bare TiN(100)", "what_changes": "the precursor", "about": "These values are gathered from the members' own records, and the series may have further members that aren't given here. A pair of members is compared in the methods that have both. The methods disagree on it if two put it in opposite orders, each by more than any stated margin, and it's otherwise too close to tell if one is within that margin. Signs are counted likewise. A percentage is null where the mean size is within the margin. Agreement between methods doesn't show that they're right.", "quantities": [{"quantity": "the whole precursor's adsorption energy on the full layer, in eV", "methods_and_checks": ["Plane-wave PAW DFT on slabs in the DFT code. Learned potentials proposed the structures, r²SCAN+rVV10 converged them, and any other method is a single point on those. Energies have no zero-point terms. Each member has the fastest of its searched reactions, by transition-state theory at 250 °C and 10 Pa, so the sort can change along the series. A product can fall back until its by-product leaves, or until a further step uses it up, which is assumed to take a second. An H atom that splits off an arriving molecule on a metal is assumed not to return. The layer is one packing in a small periodic cell, on an ideal slab, and a missing molecule repeats in every cell. A real layer has a range of gaps, and boundaries and dirt, and can spread aside to make room. A co-reactant can also change it, as by hydrolysing a silane's remaining ligands. So these numbers don't say whether a real film grows. No barrier in a layer has been checked against a measurement. Forty cases on layers were searched again, from another seed and with twice the effort. In r²SCAN+rVV10, 76 bound states moved by 0.06 eV on average (5% of the binding), and three were lower by 0.2 to 0.9 eV. 126 reactions' tops moved by 0.15 eV (13% of their mean distance from the gas's level): 12 were lower by 0.2 to 1.3 eV, and 14 higher by 0.2 to 1.0. So the fastest rate at 250 °C moved over a hundredfold on 17 of 75 faces. Both searches share their potentials and their rules for sites, and can miss the same path. These are calculated steps on ideal slabs, and no forecast of whether or where a film grows, even where the methods agree. A rule that we built on such steps called 22 of 50 published cases of selective deposition rightly (44%), where always saying “no selectivity” gets 25."], "members": [{"member": "MoCl₅ [molybdenum pentachloride]", "note": "It's held by a transfer of charge, with no bond, and so this depends on its coverage.", "r²SCAN+rVV10": -1.31, "rev-vdW-DF2": -1.05, "optB88-vdW": -1.28}]}, {"quantity": "the energy of the fastest reaction's top on the full layer, from the reactants, in eV"}, {"quantity": "the whole precursor's adsorption energy on the layer with one molecule missing, in eV", "methods_and_checks": ["Plane-wave PAW DFT on slabs in the DFT code. Learned potentials proposed the structures, r²SCAN+rVV10 converged them, and any other method is a single point on those. Energies have no zero-point terms. Each member has the fastest of its searched reactions, by transition-state theory at 250 °C and 10 Pa, so the sort can change along the series. A product can fall back until its by-product leaves, or until a further step uses it up, which is assumed to take a second. An H atom that splits off an arriving molecule on a metal is assumed not to return. The layer is one packing in a small periodic cell, on an ideal slab, and a missing molecule repeats in every cell. A real layer has a range of gaps, and boundaries and dirt, and can spread aside to make room. A co-reactant can also change it, as by hydrolysing a silane's remaining ligands. So these numbers don't say whether a real film grows. No barrier in a layer has been checked against a measurement. Forty cases on layers were searched again, from another seed and with twice the effort. In r²SCAN+rVV10, 76 bound states moved by 0.06 eV on average (5% of the binding), and three were lower by 0.2 to 0.9 eV. 126 reactions' tops moved by 0.15 eV (13% of their mean distance from the gas's level): 12 were lower by 0.2 to 1.3 eV, and 14 higher by 0.2 to 1.0. So the fastest rate at 250 °C moved over a hundredfold on 17 of 75 faces. Both searches share their potentials and their rules for sites, and can miss the same path. These are calculated steps on ideal slabs, and no forecast of whether or where a film grows, even where the methods agree. A rule that we built on such steps called 22 of 50 published cases of selective deposition rightly (44%), where always saying “no selectivity” gets 25."], "members": [{"member": "MoCl₅ [molybdenum pentachloride]", "note": "It's held by a transfer of charge, with no bond, and so this depends on its coverage. ", "r²SCAN+rVV10": -1.35, "rev-vdW-DF2": -1.09, "optB88-vdW": -1.33}]}, {"quantity": "the energy of the fastest reaction's top on the layer with one molecule missing, from the reactants, in eV"}]}